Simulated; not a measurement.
{"series": "Selective deposition: CCTBA [dicobalt hexacarbonyl tert-butylacetylene] on a layer of each inhibitor on bare Ru(0001)", "what_changes": "the inhibitor", "about": "These values are gathered from the members' own records, and the series may have further members that aren't given here. A pair of members is compared in the methods that have both. The methods disagree on it if two put it in opposite orders, each by more than any stated margin, and it's otherwise too close to tell if one is within that margin. Signs are counted likewise. A percentage is null where the mean size is within the margin. Agreement between methods doesn't show that they're right.", "quantities": [{"quantity": "the whole precursor's adsorption energy on the full layer, in eV", "methods_and_checks": ["Plane-wave PAW DFT on slabs in the DFT code. Learned potentials proposed the structures, r²SCAN+rVV10 converged them, and any other method is a single point on those. Energies have no zero-point terms. Each member has the fastest of its searched reactions, by transition-state theory at 250 °C and 10 Pa, so the sort can change along the series. A product can fall back until its by-product leaves, or until a further step uses it up, which is assumed to take a second. An H atom that splits off an arriving molecule on a metal is assumed not to return. The layer is one packing in a small periodic cell, on an ideal slab, and a missing molecule repeats in every cell. A real layer has a range of gaps, and boundaries and dirt, and can spread aside to make room. A co-reactant can also change it, as by hydrolysing a silane's remaining ligands. So these numbers don't say whether a real film grows. No barrier in a layer has been checked against a measurement. Forty cases on layers were searched again, from another seed and with twice the effort. In r²SCAN+rVV10, 76 bound states moved by 0.06 eV on average (5% of the binding), and three were lower by 0.2 to 0.9 eV. 126 reactions' tops moved by 0.15 eV (13% of their mean distance from the gas's level): 12 were lower by 0.2 to 1.3 eV, and 14 higher by 0.2 to 1.0. So the fastest rate at 250 °C moved over a hundredfold on 17 of 75 faces. Both searches share their potentials and their rules for sites, and can miss the same path. These are calculated steps on ideal slabs, and no forecast of whether or where a film grows, even where the methods agree. A rule that we built on such steps called 22 of 50 published cases of selective deposition rightly (44%), where always saying “no selectivity” gets 25."], "members": [{"member": "SiMe₃(NMe₂) [(dimethylamino)trimethylsilane]", "note": "It binds more strongly beyond a barrier to its entry.", "r²SCAN+rVV10": -0.67, "rev-vdW-DF2": -0.54, "optB88-vdW": -0.82}, {"member": "aniline", "r²SCAN+rVV10": -1.17, "rev-vdW-DF2": -0.96, "optB88-vdW": -1.29}]}, {"quantity": "the energy of the fastest reaction's top on the full layer, from the reactants, in eV", "methods_and_checks": ["Plane-wave PAW DFT on slabs in the DFT code. Learned potentials proposed the structures, r²SCAN+rVV10 converged them, and any other method is a single point on those. Energies have no zero-point terms. Each member has the fastest of its searched reactions, by transition-state theory at 250 °C and 10 Pa, so the sort can change along the series. A product can fall back until its by-product leaves, or until a further step uses it up, which is assumed to take a second. An H atom that splits off an arriving molecule on a metal is assumed not to return. The layer is one packing in a small periodic cell, on an ideal slab, and a missing molecule repeats in every cell. A real layer has a range of gaps, and boundaries and dirt, and can spread aside to make room. A co-reactant can also change it, as by hydrolysing a silane's remaining ligands. So these numbers don't say whether a real film grows. No barrier in a layer has been checked against a measurement. Forty cases on layers were searched again, from another seed and with twice the effort. In r²SCAN+rVV10, 76 bound states moved by 0.06 eV on average (5% of the binding), and three were lower by 0.2 to 0.9 eV. 126 reactions' tops moved by 0.15 eV (13% of their mean distance from the gas's level): 12 were lower by 0.2 to 1.3 eV, and 14 higher by 0.2 to 1.0. So the fastest rate at 250 °C moved over a hundredfold on 17 of 75 faces. Both searches share their potentials and their rules for sites, and can miss the same path. These are calculated steps on ideal slabs, and no forecast of whether or where a film grows, even where the methods agree. A rule that we built on such steps called 22 of 50 published cases of selective deposition rightly (44%), where always saying “no selectivity” gets 25."], "members": [{"member": "aniline", "note": "CCTBA → Co₂(CO)₅(C₆H₁₀)* + CO*. Its top is a constrained structure, and no saddle. Somewhere on its path other bonds changed too, or an inhibitor was pushed up.", "r²SCAN+rVV10": -1.1, "rev-vdW-DF2": -0.72, "optB88-vdW": -1.01}]}, {"quantity": "the whole precursor's adsorption energy on the layer with one molecule missing, in eV", "methods_and_checks": ["Plane-wave PAW DFT on slabs in the DFT code. Learned potentials proposed the structures, r²SCAN+rVV10 converged them, and any other method is a single point on those. Energies have no zero-point terms. Each member has the fastest of its searched reactions, by transition-state theory at 250 °C and 10 Pa, so the sort can change along the series. A product can fall back until its by-product leaves, or until a further step uses it up, which is assumed to take a second. An H atom that splits off an arriving molecule on a metal is assumed not to return. The layer is one packing in a small periodic cell, on an ideal slab, and a missing molecule repeats in every cell. A real layer has a range of gaps, and boundaries and dirt, and can spread aside to make room. A co-reactant can also change it, as by hydrolysing a silane's remaining ligands. So these numbers don't say whether a real film grows. No barrier in a layer has been checked against a measurement. Forty cases on layers were searched again, from another seed and with twice the effort. In r²SCAN+rVV10, 76 bound states moved by 0.06 eV on average (5% of the binding), and three were lower by 0.2 to 0.9 eV. 126 reactions' tops moved by 0.15 eV (13% of their mean distance from the gas's level): 12 were lower by 0.2 to 1.3 eV, and 14 higher by 0.2 to 1.0. So the fastest rate at 250 °C moved over a hundredfold on 17 of 75 faces. Both searches share their potentials and their rules for sites, and can miss the same path. These are calculated steps on ideal slabs, and no forecast of whether or where a film grows, even where the methods agree. A rule that we built on such steps called 22 of 50 published cases of selective deposition rightly (44%), where always saying “no selectivity” gets 25."], "members": [{"member": "SiMe₃(NMe₂) [(dimethylamino)trimethylsilane]", "r²SCAN+rVV10": -7.68, "rev-vdW-DF2": -6.67, "optB88-vdW": -6.22}, {"member": "aniline", "r²SCAN+rVV10": -7.54, "rev-vdW-DF2": -6.54, "optB88-vdW": -6.06}]}, {"quantity": "the energy of the fastest reaction's top on the layer with one molecule missing, from the reactants, in eV", "methods_and_checks": ["Plane-wave PAW DFT on slabs in the DFT code. Learned potentials proposed the structures, r²SCAN+rVV10 converged them, and any other method is a single point on those. Energies have no zero-point terms. Each member has the fastest of its searched reactions, by transition-state theory at 250 °C and 10 Pa, so the sort can change along the series. A product can fall back until its by-product leaves, or until a further step uses it up, which is assumed to take a second. An H atom that splits off an arriving molecule on a metal is assumed not to return. The layer is one packing in a small periodic cell, on an ideal slab, and a missing molecule repeats in every cell. A real layer has a range of gaps, and boundaries and dirt, and can spread aside to make room. A co-reactant can also change it, as by hydrolysing a silane's remaining ligands. So these numbers don't say whether a real film grows. No barrier in a layer has been checked against a measurement. Forty cases on layers were searched again, from another seed and with twice the effort. In r²SCAN+rVV10, 76 bound states moved by 0.06 eV on average (5% of the binding), and three were lower by 0.2 to 0.9 eV. 126 reactions' tops moved by 0.15 eV (13% of their mean distance from the gas's level): 12 were lower by 0.2 to 1.3 eV, and 14 higher by 0.2 to 1.0. So the fastest rate at 250 °C moved over a hundredfold on 17 of 75 faces. Both searches share their potentials and their rules for sites, and can miss the same path. These are calculated steps on ideal slabs, and no forecast of whether or where a film grows, even where the methods agree. A rule that we built on such steps called 22 of 50 published cases of selective deposition rightly (44%), where always saying “no selectivity” gets 25."], "members": [{"member": "SiMe₃(NMe₂) [(dimethylamino)trimethylsilane]", "note": "CCTBA → C₁₂H₉Co₂O₆* + H*, by C–H scission.", "r²SCAN+rVV10": -7.5, "rev-vdW-DF2": -6.51, "optB88-vdW": -6.04}, {"member": "aniline", "note": "CCTBA → C₁₂H₉Co₂O₆* + H*, by C–H scission.", "r²SCAN+rVV10": -7.43, "rev-vdW-DF2": -6.44, "optB88-vdW": -5.93}]}]}